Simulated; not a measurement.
{"material": "C2/m Ga₂O₃(100) on I-42d AgAlSe₂(101)", "family": "junctions of semiconductors and insulators", "design": {"substrate": "AgAlSe2", "film": "Ga2O3", "fit": 1}, "method": "One abrupt interface between two stoichiometric slabs in vacuum, at 0 K, with the film strained to the substrate. Indices are on the axes of each space group's standard setting. Each crystal was relaxed beforehand in r²SCAN+rVV10 in VASP. The learned potential PET-MAD ranked its faces and endings, and with D3 chose the arrangement, and but for magnetic metals and some other magnets set the film's thinning and inner displacements and each slab's far face, which DFT holds as they are. r²SCAN+rVV10 in our DFT code (PAW, 480 eV, dipole correction) relaxed up to 6 Å on each side of the interface, and the same atoms of each slab alone, for up to three pairs of endings. The values are those of the pair with the highest work of separation less the cost of its two cuts, which is the potential's less what the bare slabs gain in DFT. Band edges are those of the unstrained bulk crystals in HSE06, plus any spin–orbit shift from r²SCAN in VASP, lined up by the atoms' potentials in each slab's middle, and followed to the interface along any field there.", "check_against_measurements": {"summary": "The valence offsets were compared with published measurements on 103 pairs, whatever face was measured, and the conduction offsets on 40, many of them derived from measured gaps. They were 0.91 and 0.93 eV off (root mean square). Half of the valence offsets were within 0.38 eV, but 19 missed by over 1 eV, and the worst by 3.9 eV. Sorted afterwards, those with a face that is said to be made neutral by a partly filled plane, or with a warning of a field, did no better than predicting no change, and those with a gap of over 6 eV were about 1.2 eV off. The work and the dipole are unchecked. About a fifth of the library was added after this comparison: most of its magnets, ordered alloys and semimetals, every crystal of over 24 atoms, and those with Pr, Nd or a noble gas.", "properties": {"valence offset": {"bar": "missed, with a mean error in a change of 0.92 eV, against a bar of 0.35 and 1.76 for predicting no change", "least_change_taken_as_resolved": "0.95 eV"}, "conduction offset": {"bar": "missed, with a mean error in a change of 0.70 eV, against a bar of 0.35 and 1.42 for predicting no change", "least_change_taken_as_resolved": "0.95 eV"}}}, "known_limit": "Our DFT code often warns that a k-mesh, which is shifted off Γ, lacks the crystal's symmetry. For 107 bulk crystals with that warning, the HSE06 gaps were within 0.1 eV of VASP's. Its effect on the slabs is untested.", "warnings": ["Nothing tests how far the two crystals would react in time, or whether this interface could be grown. Other faces, endings or oxygen contents can give very different values."], "substrate": {"formula": "AgAlSe2", "space_group": "I-42d", "lattice_lengths_A": [5.976, 5.976, 10.875], "face": "(101)", "cells_in_the_ending": 1, "outer_planes_before_relaxing": "Se, Al at 0.5 Å, Se at 1.1 Å, Al at 1.8 Å", "on_the_relaxed_bare_face": "each element's outermost atom lies at a depth of 0.0 Å for Se, 1.1 Å for Al and 2.9 Å for Ag", "hse06_gap_eV": 2.31, "r2scan_rvv10_gap_without_spin_orbit_coupling_eV": 1.78, "spin_orbit_coupling_included": true, "bare_ionisation_energy_eV": 6.39, "bare_electron_affinity_eV": 4.08}, "film": {"formula": "Ga2O3", "space_group": "C2/m", "lattice_lengths_A": [12.235, 3.04, 5.807], "face": "(100)", "cells_in_the_ending": 1, "outer_planes_before_relaxing": "GaO₂, Ga at 1.0 Å, O₂ at 2.1 Å", "on_the_relaxed_bare_face": "each element's outermost atom lies at a depth of 0.0 Å for O and 0.3 Å for Ga", "note": "The lattice lengths are the unstrained crystal's, and the bare levels the strained film's.", "hse06_gap_eV": 4.17, "r2scan_rvv10_gap_without_spin_orbit_coupling_eV": 2.97, "spin_orbit_coupling_included": true, "bare_ionisation_energy_eV": 8.04, "bare_electron_affinity_eV": 3.88}, "fit": "4 cells of Ga₂O₃(100) on 2 of AgAlSe₂(101), with [001] along [010], in 74.2 Å² and 224 atoms; the film is strained by +2.9% and +2.1% in the plane and −2.6% along its normal", "values": {"valence_offset_eV": -2.67, "conduction_offset_eV": -0.82, "work_of_separation_J_per_m2": 0.8, "shortest_distance_across_A": 1.8, "interface_dipole_eV": -1.02, "alignment": "staggered (type II), with the lower conduction edge in Ga₂O₃ and the higher valence edge in AgAlSe₂"}, "standard_errors": {}, "definitions": {"valence_offset_eV": "The film's valence edge less the substrate's.", "conduction_offset_eV": "The film's conduction edge less the substrate's.", "work_of_separation_J_per_m2": "The energy to part the interface into two relaxed slabs, with the film still strained.", "shortest_distance_across_A": "The shortest distance between an atom of the substrate and one of the film.", "interface_dipole_eV": "How far joining raises the film's levels against the substrate's, from where a common vacuum level puts them."}, "search": ["the learned potential PET-MAD, with D3's dispersion, relaxed 64 placings of 2 pairs of endings, and has a work of separation of 0.80 J/m² for this one", "AgAlSe₂ ends, before relaxing and in one cell of its face, in Se, Al at 0.5 Å, Se at 1.1 Å, Al at 1.8 Å", "Ga₂O₃ ends, before relaxing and in one cell of its face, in GaO₂, Ga at 1.0 Å, O₂ at 2.1 Å"], "other_endings": ["in the same DFT with AgAlSe₂ ending in Ag, Se at 0.7 Å, Ag at 1.3 Å, Se at 2.2 Å, which ranks 0.43 J/m² behind: valence offset −1.87 eV, conduction offset −0.01 eV, dipole +0.01 eV and work of separation 0.37 J/m², with a bare ionisation energy of 6.17 eV for AgAlSe₂ and O–Ag nearest across (its joined cell's furthest atom, of Ag, moved 0.85 Å)"], "bonding": "shortest distance across 1.80 Å (O–Al, the film's atom first); contacts within 1.17 times their covalent radii and 0.7 Å of both atoms' shortest: O–Al 2.7 per nm² at 1.80–1.84 Å, Ga–Se 1.3 per nm² at 2.42 Å", "structure": {"cell_A": [[5.976, 0.0, 0.0], [0.0, 12.409, 0.0], [0.0, 0.0, 56.0]], "symbols": "Ag Se Ag Se Al Se Al Se Ag Se Ag Se Al Se Al Se Ag Se Ag Se Al Se Al Se Ag Se Ag Se Al Se Al Se Ag Se Ag Se Al Se Al Se Ag Se Ag Se Al Se Al Se Ag Se Ag Se Al Se Al Se Ag Se Ag Se Al Se Al Se O O Ga Ga O O Ga Ga O O O O Ga Ga O O Ga Ga O O O O Ga Ga O O Ga Ga O O O O Ga Ga O O Ga Ga O O O O Ga Ga O O Ga Ga O O O O Ga Ga O O Ga Ga O O O O Ga Ga O O Ga Ga O O O O Ga Ga O O Ga Ga O O O O Ga Ga O O Ga Ga O O O O Ga Ga O O Ga Ga O O O O Ga Ga O O Ga Ga O O O O Ga Ga O O Ga Ga O O O O Ga Ga O O Ga Ga O O O O Ga Ga O O Ga Ga O O O O Ga Ga O O Ga Ga O O O O Ga Ga O O Ga Ga O O", "substrate_atoms": 64, "positions_from_the_learned_potential_A": [[5.74, 1.44, 7.25], [3.87, 2.92, 6.66], [5.64, 4.2, 8.03], [1.63, 0.43, 8.52], [3.07, 2.38, 8.8], [1.74, 4.25, 9.58], [2.99, 6.19, 10.23], [4.47, 1.78, 10.68], [0.0, 3.77, 11.53], [4.26, 5.69, 12.18], [2.99, 1.39, 12.84], [1.49, 3.41, 13.68], [2.99, 5.21, 14.14], [4.7, 0.92, 14.8], [0.0, 2.83, 15.45], [4.48, 4.64, 15.92], [2.99, 0.45, 16.76], [1.28, 2.36, 17.42], [2.99, 4.27, 18.07], [4.48, 0.08, 18.92], [0.0, 1.89, 19.38], [4.7, 3.8, 20.04], [0.0, 5.71, 20.69], [1.49, 1.31, 21.16], [3.07, 3.26, 22.13], [1.32, 5.23, 22.57], [0.13, 0.66, 23.34], [4.71, 2.77, 24.15], [0.01, 4.76, 24.52], [1.77, 0.44, 25.39], [3.15, 2.31, 25.89], [1.94, 4.34, 25.82], [2.75, 7.64, 7.25], [0.88, 9.12, 6.66], [2.65, 10.4, 8.03], [4.62, 6.63, 8.52], [0.08, 8.58, 8.8], [4.72, 10.45, 9.58], [0.0, 12.39, 10.23], [1.49, 7.98, 10.68], [2.99, 9.98, 11.53], [1.28, 11.89, 12.18], [0.0, 7.6, 12.84], [4.48, 9.61, 13.68], [0.0, 11.42, 14.14], [1.71, 7.12, 14.8], [2.99, 9.04, 15.45], [1.49, 10.84, 15.92], [0.0, 6.65, 16.76], [4.26, 8.56, 17.42], [5.98, 10.47, 18.07], [1.49, 6.29, 18.92], [2.99, 8.09, 19.38], [1.71, 10.0, 20.04], [2.99, 11.91, 20.69], [4.48, 7.52, 21.16], [0.11, 9.47, 22.15], [4.23, 11.35, 22.62], [3.12, 7.04, 23.37], [1.59, 8.99, 24.3], [2.98, 10.92, 24.63], [4.71, 6.55, 25.39], [5.87, 8.55, 25.96], [4.74, 10.58, 26.11], [2.04, 10.25, 49.34], [4.58, 10.25, 49.32], [3.31, 11.8, 49.08], [0.33, 10.25, 48.54], [0.34, 11.8, 47.51], [3.28, 11.8, 47.2], [3.32, 10.25, 46.22], [0.21, 8.7, 45.58], [4.99, 10.25, 45.46], [1.64, 10.25, 45.38], [0.41, 11.81, 43.6], [3.09, 8.68, 43.5], [1.87, 10.23, 43.44], [4.75, 11.8, 42.68], [4.8, 10.25, 41.67], [1.72, 10.24, 41.53], [1.77, 11.79, 40.53], [4.65, 10.27, 39.76], [3.43, 11.81, 39.7], [0.13, 11.78, 39.6], [4.89, 10.26, 37.81], [1.59, 10.23, 37.72], [0.37, 11.78, 37.65], [3.25, 10.25, 36.89], [3.3, 11.8, 35.88], [0.22, 11.79, 35.75], [0.27, 10.24, 34.74], [3.15, 8.71, 33.98], [1.93, 10.26, 33.91], [4.61, 10.23, 33.82], [3.4, 11.79, 32.01], [0.02, 8.69, 32.02], [4.82, 10.24, 31.86], [1.73, 11.84, 31.19], [1.73, 10.23, 30.27], [4.73, 10.17, 29.88], [4.83, 11.74, 28.91], [1.93, 10.38, 28.44], [0.59, 11.74, 28.23], [3.09, 11.83, 28.24], [2.04, 7.15, 49.34], [4.58, 7.15, 49.32], [3.31, 8.7, 49.08], [0.33, 7.15, 48.54], [0.34, 8.7, 47.51], [3.28, 8.7, 47.2], [3.32, 7.15, 46.22], [0.21, 5.6, 45.58], [4.99, 7.15, 45.46], [1.64, 7.15, 45.38], [0.41, 8.71, 43.6], [3.09, 5.57, 43.5], [1.87, 7.12, 43.44], [4.75, 8.7, 42.68], [4.8, 7.15, 41.67], [1.72, 7.14, 41.53], [1.77, 8.69, 40.53], [4.65, 7.16, 39.76], [3.43, 8.71, 39.7], [0.13, 8.68, 39.6], [4.89, 7.16, 37.81], [1.59, 7.13, 37.72], [0.37, 8.67, 37.65], [3.25, 7.15, 36.89], [3.3, 8.7, 35.88], [0.22, 8.69, 35.75], [0.27, 7.14, 34.74], [3.15, 5.61, 33.98], [1.93, 7.16, 33.91], [4.61, 7.12, 33.82], [3.39, 8.7, 32.04], [0.0, 5.56, 31.89], [4.81, 7.14, 31.87], [1.69, 8.7, 31.3], [1.63, 7.19, 30.27], [4.61, 7.19, 29.95], [4.56, 8.66, 28.84], [1.59, 7.15, 28.42], [0.2, 8.43, 27.76], [2.79, 8.71, 28.13], [2.04, 4.05, 49.34], [4.58, 4.05, 49.32], [3.31, 5.6, 49.08], [0.33, 4.05, 48.54], [0.34, 5.6, 47.51], [3.28, 5.6, 47.2], [3.32, 4.05, 46.22], [0.21, 2.5, 45.58], [4.99, 4.05, 45.46], [1.64, 4.04, 45.38], [0.41, 5.61, 43.6], [3.09, 2.47, 43.5], [1.87, 4.02, 43.44], [4.75, 5.6, 42.68], [4.8, 4.05, 41.67], [1.72, 4.04, 41.53], [1.77, 5.59, 40.53], [4.65, 4.06, 39.76], [3.43, 5.61, 39.7], [0.13, 5.57, 39.6], [4.89, 4.06, 37.81], [1.59, 4.02, 37.72], [0.37, 5.57, 37.65], [3.25, 4.05, 36.89], [3.3, 5.6, 35.88], [0.22, 5.59, 35.75], [0.27, 4.04, 34.74], [3.15, 2.51, 33.98], [1.93, 4.06, 33.91], [4.61, 4.02, 33.82], [3.36, 5.58, 32.0], [0.05, 2.49, 31.91], [4.79, 4.01, 31.84], [1.69, 5.57, 31.16], [1.75, 4.04, 30.1], [4.63, 3.96, 29.85], [4.55, 5.6, 28.99], [1.48, 4.23, 28.22], [0.27, 5.67, 28.22], [2.87, 5.72, 28.25], [2.04, 0.94, 49.34], [4.58, 0.94, 49.32], [3.31, 2.5, 49.08], [0.33, 0.95, 48.54], [0.34, 2.5, 47.51], [3.28, 2.5, 47.2], [3.32, 0.95, 46.22], [0.21, 11.8, 45.58], [4.99, 0.95, 45.46], [1.64, 0.94, 45.38], [0.41, 2.51, 43.6], [3.09, 11.78, 43.5], [1.87, 0.92, 43.44], [4.75, 2.49, 42.68], [4.8, 0.94, 41.67], [1.72, 0.93, 41.53], [1.77, 2.48, 40.53], [4.65, 0.96, 39.76], [3.43, 2.51, 39.7], [0.13, 2.47, 39.6], [4.89, 0.96, 37.81], [1.59, 0.92, 37.72], [0.37, 2.47, 37.65], [3.25, 0.94, 36.89], [3.3, 2.5, 35.88], [0.22, 2.48, 35.75], [0.27, 0.93, 34.74], [3.15, 11.82, 33.98], [1.93, 0.96, 33.91], [4.61, 0.92, 33.82], [3.38, 2.5, 32.02], [0.05, 11.79, 31.93], [4.83, 0.93, 31.86], [1.72, 2.52, 31.15], [1.85, 0.97, 30.17], [4.78, 0.9, 29.92], [4.87, 2.4, 28.87], [1.81, 0.88, 28.27], [0.62, 2.44, 28.13], [3.43, 2.15, 27.65]], "relaxed_positions_A": [[5.74, 1.44, 7.25], [3.87, 2.92, 6.66], [5.64, 4.2, 8.03], [1.63, 0.43, 8.52], [3.07, 2.38, 8.8], [1.74, 4.25, 9.58], [2.99, 6.19, 10.23], [4.47, 1.78, 10.68], [0.0, 3.77, 11.53], [4.26, 5.69, 12.18], [2.99, 1.39, 12.84], [1.49, 3.41, 13.68], [2.99, 5.21, 14.14], [4.7, 0.92, 14.8], [0.0, 2.83, 15.45], [4.48, 4.64, 15.92], [2.99, 0.45, 16.76], [1.28, 2.36, 17.42], [2.99, 4.27, 18.07], [4.48, 0.08, 18.92], [0.0, 1.89, 19.38], [4.7, 3.8, 20.04], [0.0, 5.71, 20.69], [1.49, 1.31, 21.16], [3.07, 3.28, 22.1], [1.32, 5.24, 22.59], [0.14, 0.65, 23.31], [4.7, 2.76, 24.14], [-0.01, 4.75, 24.51], [1.74, 0.45, 25.43], [3.16, 2.32, 25.89], [1.93, 4.35, 25.83], [2.75, 7.64, 7.25], [0.88, 9.12, 6.66], [2.65, 10.4, 8.03], [4.62, 6.63, 8.52], [0.08, 8.58, 8.8], [4.72, 10.45, 9.58], [0.0, 12.39, 10.23], [1.49, 7.98, 10.68], [2.99, 9.98, 11.53], [1.28, 11.89, 12.18], [0.0, 7.6, 12.84], [4.48, 9.61, 13.68], [0.0, 11.42, 14.14], [1.71, 7.12, 14.8], [2.99, 9.04, 15.45], [1.49, 10.84, 15.92], [0.0, 6.65, 16.76], [4.26, 8.56, 17.42], [5.98, 10.47, 18.07], [1.49, 6.29, 18.92], [2.99, 8.09, 19.38], [1.71, 10.0, 20.04], [2.99, 11.91, 20.69], [4.48, 7.52, 21.16], [0.12, 9.47, 22.13], [4.22, 11.35, 22.65], [3.15, 7.04, 23.37], [1.58, 8.99, 24.31], [2.96, 10.92, 24.64], [4.69, 6.53, 25.43], [5.86, 8.53, 25.95], [4.71, 10.55, 26.15], [2.03, 10.25, 49.33], [4.57, 10.25, 49.31], [3.3, 11.8, 49.06], [0.32, 10.25, 48.52], [0.33, 11.8, 47.5], [3.27, 11.8, 47.18], [3.31, 10.25, 46.2], [0.2, 8.7, 45.56], [4.98, 10.25, 45.44], [1.63, 10.25, 45.37], [0.4, 11.81, 43.58], [3.08, 8.67, 43.49], [1.86, 10.22, 43.43], [4.74, 11.8, 42.66], [4.79, 10.25, 41.65], [1.71, 10.24, 41.52], [1.76, 11.79, 40.51], [4.64, 10.26, 39.75], [3.42, 11.81, 39.68], [0.12, 11.77, 39.59], [4.88, 10.26, 37.8], [1.58, 10.23, 37.7], [0.36, 11.77, 37.64], [3.24, 10.25, 36.88], [3.29, 11.8, 35.87], [0.21, 11.79, 35.73], [0.26, 10.24, 34.72], [3.14, 8.71, 33.96], [1.92, 10.26, 33.9], [4.6, 10.22, 33.8], [3.39, 11.79, 32.01], [0.02, 8.69, 32.04], [4.82, 10.23, 31.84], [1.72, 11.84, 31.16], [1.72, 10.22, 30.27], [4.73, 10.16, 29.9], [4.82, 11.73, 28.89], [1.92, 10.37, 28.43], [0.58, 11.72, 28.25], [3.08, 11.82, 28.27], [2.03, 7.15, 49.33], [4.57, 7.15, 49.31], [3.3, 8.7, 49.06], [0.32, 7.15, 48.52], [0.33, 8.7, 47.5], [3.27, 8.7, 47.18], [3.31, 7.15, 46.2], [0.2, 5.6, 45.56], [4.98, 7.15, 45.44], [1.63, 7.14, 45.37], [0.4, 8.71, 43.58], [3.08, 5.57, 43.49], [1.86, 7.12, 43.43], [4.74, 8.7, 42.66], [4.79, 7.15, 41.65], [1.71, 7.13, 41.52], [1.76, 8.69, 40.51], [4.64, 7.16, 39.75], [3.42, 8.71, 39.68], [0.12, 8.67, 39.59], [4.88, 7.16, 37.8], [1.58, 7.12, 37.7], [0.36, 8.67, 37.64], [3.24, 7.15, 36.88], [3.29, 8.7, 35.87], [0.21, 8.69, 35.73], [0.26, 7.13, 34.72], [3.14, 5.61, 33.96], [1.92, 7.16, 33.9], [4.6, 7.12, 33.8], [3.38, 8.69, 32.04], [-0.0, 5.55, 31.89], [4.81, 7.14, 31.85], [1.69, 8.7, 31.29], [1.62, 7.19, 30.27], [4.61, 7.2, 29.95], [4.56, 8.66, 28.82], [1.59, 7.14, 28.41], [0.2, 8.42, 27.77], [2.78, 8.7, 28.15], [2.03, 4.04, 49.33], [4.57, 4.04, 49.31], [3.3, 5.59, 49.06], [0.32, 4.05, 48.52], [0.33, 5.6, 47.5], [3.27, 5.6, 47.18], [3.31, 4.04, 46.2], [0.2, 2.49, 45.56], [4.98, 4.05, 45.44], [1.63, 4.04, 45.37], [0.4, 5.61, 43.58], [3.08, 2.47, 43.49], [1.86, 4.02, 43.43], [4.74, 5.59, 42.66], [4.79, 4.04, 41.65], [1.71, 4.03, 41.52], [1.76, 5.58, 40.51], [4.64, 4.06, 39.75], [3.42, 5.61, 39.68], [0.12, 5.57, 39.59], [4.88, 4.06, 37.8], [1.58, 4.02, 37.7], [0.36, 5.57, 37.64], [3.24, 4.04, 36.88], [3.29, 5.59, 35.87], [0.21, 5.58, 35.73], [0.26, 4.03, 34.72], [3.14, 2.51, 33.96], [1.92, 4.06, 33.9], [4.6, 4.02, 33.8], [3.35, 5.57, 32.0], [0.05, 2.49, 31.92], [4.78, 4.01, 31.82], [1.68, 5.56, 31.14], [1.74, 4.03, 30.1], [4.63, 3.95, 29.86], [4.55, 5.6, 28.98], [1.48, 4.22, 28.2], [0.27, 5.67, 28.25], [2.86, 5.71, 28.28], [2.03, 0.94, 49.33], [4.57, 0.94, 49.31], [3.3, 2.49, 49.06], [0.32, 0.94, 48.52], [0.33, 2.49, 47.5], [3.27, 2.49, 47.18], [3.31, 0.94, 46.2], [0.2, 11.8, 45.56], [4.98, 0.94, 45.44], [1.63, 0.94, 45.37], [0.4, 2.5, 43.58], [3.08, 11.78, 43.49], [1.86, 0.92, 43.43], [4.74, 2.49, 42.66], [4.79, 0.94, 41.65], [1.71, 0.93, 41.52], [1.76, 2.48, 40.51], [4.64, 0.96, 39.75], [3.42, 2.5, 39.68], [0.12, 2.47, 39.59], [4.88, 0.95, 37.8], [1.58, 0.92, 37.7], [0.36, 2.47, 37.64], [3.24, 0.94, 36.88], [3.29, 2.49, 35.87], [0.21, 2.48, 35.73], [0.26, 0.93, 34.72], [3.14, 11.81, 33.96], [1.92, 0.95, 33.9], [4.6, 0.92, 33.8], [3.37, 2.49, 32.01], [0.05, 11.79, 31.94], [4.82, 0.93, 31.84], [1.71, 2.51, 31.13], [1.83, 0.97, 30.16], [4.78, 0.89, 29.92], [4.86, 2.4, 28.86], [1.8, 0.87, 28.24], [0.61, 2.43, 28.15], [3.43, 2.16, 27.65]], "largest_force_eV_per_A": 0.043}, "run_times": ["structure search with the learned potential PET-MAD and D3 (224 atoms): 760 s on 16 vCPUs (AMD EPYC).", "r²SCAN+rVV10 potentials and edges of a bulk crystal in our DFT code, 2 runs (8 to 10 atoms): 6 s each on 16 vCPUs (AMD EPYC).", "HSE06 band edges of a bulk crystal in our DFT code, 2 runs (8 to 10 atoms): 9 to 10 s each on 16 vCPUs (AMD EPYC).", "r²SCAN+rVV10 relaxation of a slab in our DFT code, 5 runs (64 to 224 atoms): 42 to 1,992 s each on 16 vCPUs (AMD EPYC).", "r²SCAN+rVV10 single point of a slab in our DFT code, 5 runs (64 to 224 atoms): 32 to 800 s each on 16 vCPUs (AMD EPYC, Intel Xeon)."]}